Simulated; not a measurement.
{"material": "R-3m KNdS₂(10-14) on C2/m BaBiO₃(010)", "family": "junctions of semiconductors and insulators", "design": {"substrate": "BaBiO3", "film": "KNdS2", "fit": 1}, "method": "One abrupt interface between two stoichiometric slabs in vacuum, at 0 K, with the film strained to the substrate. Indices are on the axes of each space group's standard setting. Each crystal was relaxed beforehand in r²SCAN+rVV10 in VASP. The learned potential PET-MAD ranked its faces and endings, and with D3 chose the arrangement, and but for magnetic metals and some other magnets set the film's thinning and inner displacements and each slab's far face, which DFT holds as they are. r²SCAN+rVV10 in our DFT code (PAW, 480 eV, dipole correction) relaxed up to 6 Å on each side of the interface, and the same atoms of each slab alone, for up to three pairs of endings. The values are those of the pair with the highest work of separation less the cost of its two cuts, which is the potential's less what the bare slabs gain in DFT. Band edges are those of the unstrained bulk crystals in HSE06, plus any spin–orbit shift from r²SCAN in VASP, lined up by the atoms' potentials in each slab's middle, and followed to the interface along any field there.", "check_against_measurements": {"summary": "The valence offsets were compared with published measurements on 103 pairs, whatever face was measured, and the conduction offsets on 40, many of them derived from measured gaps. They were 0.91 and 0.93 eV off (root mean square). Half of the valence offsets were within 0.38 eV, but 19 missed by over 1 eV, and the worst by 3.9 eV. Sorted afterwards, those with a face that is said to be made neutral by a partly filled plane, or with a warning of a field, did no better than predicting no change, and those with a gap of over 6 eV were about 1.2 eV off. The work and the dipole are unchecked. About a fifth of the library was added after this comparison: most of its magnets, ordered alloys and semimetals, every crystal of over 24 atoms, and those with Pr, Nd or a noble gas.", "properties": {"valence offset": {"bar": "missed, with a mean error in a change of 0.92 eV, against a bar of 0.35 and 1.76 for predicting no change", "least_change_taken_as_resolved": "0.95 eV"}, "conduction offset": {"bar": "missed, with a mean error in a change of 0.70 eV, against a bar of 0.35 and 1.42 for predicting no change", "least_change_taken_as_resolved": "0.95 eV"}}}, "known_limit": "Our DFT code often warns that a k-mesh, which is shifted off Γ, lacks the crystal's symmetry. For 107 bulk crystals with that warning, the HSE06 gaps were within 0.1 eV of VASP's. Its effect on the slabs is untested.", "warnings": ["Spin–orbit coupling may close or invert BaBiO₃'s gap, which these edges don't allow for, so they may be out by a few tenths of an eV.", "The 4f electrons of Nd are held in the core, as for a trivalent atom, by pslibrary's PAW files with an added f projector that was set by agreement with VASP.", "In real KNdS₂, 4f levels can lie inside this gap, which may then be narrower, and neither code has them.", "Nothing tests how far the two crystals would react in time, or whether this interface could be grown. Other faces, endings or oxygen contents can give very different values."], "caution": "Some of these results are doubtful; see the notes after them.", "substrate": {"formula": "BaBiO3", "space_group": "C2/m", "lattice_lengths_A": [10.615, 6.133, 6.196], "face": "(010)", "cells_in_the_ending": 1, "outer_planes_before_relaxing": "O₂, Ba₂Bi₂O₂ at 1.6 Å (the cut goes through a plane of O₄, and leaves it partly filled, with O₂)", "on_the_relaxed_bare_face": "each element's outermost atom lies at a depth of 0.0 Å for O, 0.8 Å for Bi and 1.1 Å for Ba", "hse06_gap_eV": 0.59, "r2scan_rvv10_gap_without_spin_orbit_coupling_eV": 0.24, "spin_orbit_coupling_included": true, "bare_ionisation_energy_eV": 5.23, "bare_electron_affinity_eV": 4.65}, "film": {"formula": "KNdS2", "space_group": "R-3m", "lattice_lengths_A": [4.172, 4.172, 21.868], "face": "(10-14)", "cells_in_the_ending": 1, "outer_planes_before_relaxing": "KNdS, S at 0.3 Å", "on_the_relaxed_bare_face": "each element's outermost atom lies at a depth of 0.0 Å for K, 0.0 Å for S and 0.3 Å for Nd", "note": "The lattice lengths are the unstrained crystal's, and the bare levels the strained film's.", "hse06_gap_eV": 3.07, "r2scan_rvv10_gap_without_spin_orbit_coupling_eV": 2.53, "spin_orbit_coupling_included": true, "bare_ionisation_energy_eV": 5.35, "bare_electron_affinity_eV": 2.28}, "fit": "3 cells of KNdS₂(10-14) on 2 of BaBiO₃(010), with [20-2-1] along [101], in 107.3 Å² and 232 atoms; the film is strained by −0.7% and −1.3% in the plane and +0.7% along its normal", "values": {"valence_offset_eV": -0.13, "conduction_offset_eV": 2.36, "work_of_separation_J_per_m2": 0.95, "shortest_distance_across_A": 1.68, "interface_dipole_eV": -0.01, "alignment": "between types I and II, as the two valence edges are nearly level"}, "standard_errors": {}, "definitions": {"valence_offset_eV": "The film's valence edge less the substrate's.", "conduction_offset_eV": "The film's conduction edge less the substrate's.", "work_of_separation_J_per_m2": "The energy to part the interface into two relaxed slabs, with the film still strained.", "shortest_distance_across_A": "The shortest distance between an atom of the substrate and one of the film.", "interface_dipole_eV": "How far joining raises the film's levels against the substrate's, from where a common vacuum level puts them."}, "search": ["the learned potential PET-MAD, with D3's dispersion, relaxed 30 placings of 2 pairs of endings, and has a work of separation of 1.06 J/m² for this one", "BaBiO₃ ends, before relaxing and in one cell of its face, in O₂, Ba₂Bi₂O₂ at 1.6 Å (the cut goes through a plane of O₄, and leaves it partly filled, with O₂)", "KNdS₂ ends, before relaxing and in one cell of its face, in KNdS, S at 0.3 Å", "the potential has no spin, and was given La in place of Nd"], "other_endings": ["in the same DFT with BaBiO₃ ending in another arrangement of the same planes, which ranks 0.11 J/m² behind: valence offset +0.29 eV, conduction offset +2.77 eV, dipole +0.35 eV and work of separation 0.90 J/m², with a bare ionisation energy of 5.29 eV for BaBiO₃ and Nd–O nearest across (its joined cell's furthest atom, of O, moved 0.92 Å)"], "bonding": "shortest distance across 1.68 Å (S–O, the film's atom first); contacts within 1.17 times their covalent radii and 0.7 Å of both atoms' shortest: S–O 0.9 per nm² at 1.68 Å, Nd–O 2.8 per nm² at 2.29–2.46 Å, S–Ba 1.9 per nm² at 3.26–3.55 Å, K–Bi 1.9 per nm² at 3.73–3.80 Å", "structure": {"cell_A": [[0.05, 8.655, 0.0], [-12.391, 0.0, 0.0], [0.0, 0.0, 56.0]], "symbols": "O O Ba Ba Bi Bi O O O O O O Ba Ba Bi Bi O O O O O O Ba Ba Bi Bi O O O O O O Ba Ba Bi Bi O O O O O O Ba Ba Bi Bi O O O O O O Ba Ba Bi Bi O O O O O O Ba Ba Bi Bi O O O O O O Ba Ba Bi Bi O O O O O O Ba Ba Bi Bi O O O O O O Ba Ba Bi Bi O O O O O O Ba Ba Bi Bi O O O O O O Ba Ba Bi Bi O O O O O O Ba Ba Bi Bi O O O O O O Ba Ba Bi Bi O O O O O O Ba Ba Bi Bi O O O O O O Ba Ba Bi Bi O O O O S K Nd S S K Nd S S K Nd S S K Nd S S K Nd S S K Nd S S K Nd S S K Nd S S K Nd S S K Nd S S K Nd S S K Nd S S K Nd S S K Nd S S K Nd S S K Nd S S K Nd S S K Nd S", "substrate_atoms": 160, "positions_from_the_learned_potential_A": [[-5.4, 4.29, 7.27], [-1.45, 8.6, 7.21], [-6.52, 2.23, 8.29], [-0.15, 6.51, 8.25], [-3.52, 4.32, 8.07], [-3.1, 8.65, 8.38], [-3.14, 2.1, 8.4], [-3.49, 6.59, 8.34], [-5.08, 0.15, 9.24], [-2.04, 8.53, 10.15], [-4.39, 4.19, 10.03], [-1.32, 4.59, 9.78], [-3.06, 6.36, 11.32], [-3.11, 2.2, 11.34], [-6.26, 0.0, 11.32], [-6.15, 4.36, 11.3], [-5.78, 6.44, 11.39], [-0.34, 2.28, 11.28], [-1.45, 4.68, 12.8], [-4.69, 3.98, 12.8], [-1.57, 8.31, 12.9], [-4.58, 0.35, 12.9], [-6.14, 2.17, 14.38], [-0.0, 6.48, 14.38], [-3.07, 4.33, 14.38], [-3.1, 0.0, 14.38], [-2.63, 2.08, 14.38], [-3.51, 6.58, 14.38], [-4.58, 0.35, 15.87], [-1.57, 8.31, 15.87], [-4.69, 3.98, 15.96], [-1.45, 4.68, 15.96], [-3.02, 6.5, 17.45], [-3.13, 2.16, 17.45], [-6.2, 0.0, 17.45], [-6.17, 4.33, 17.45], [-5.71, 6.4, 17.45], [-0.44, 2.25, 17.45], [-1.45, 4.68, 18.94], [-4.69, 3.98, 18.94], [-1.57, 8.31, 19.03], [-4.58, 0.35, 19.03], [-6.14, 2.17, 20.52], [-0.0, 6.48, 20.52], [-3.07, 4.33, 20.52], [-3.1, 0.0, 20.52], [-2.63, 2.08, 20.52], [-3.51, 6.58, 20.52], [-4.58, 0.35, 22.0], [-1.57, 8.31, 22.0], [-4.69, 3.98, 22.1], [-1.45, 4.68, 22.1], [-3.02, 6.5, 23.58], [-3.13, 2.16, 23.58], [-6.2, 0.0, 23.58], [-6.17, 4.33, 23.58], [-5.71, 6.4, 23.58], [-0.44, 2.25, 23.58], [-1.45, 4.68, 25.07], [-4.69, 3.98, 25.07], [-1.57, 8.31, 25.16], [-4.58, 0.35, 25.16], [-6.1, 2.19, 26.68], [0.0, 6.57, 26.65], [-3.01, 4.32, 26.75], [-3.06, 8.64, 26.64], [-2.72, 2.06, 26.63], [-3.46, 6.58, 26.61], [-4.7, 0.31, 28.11], [-1.67, 8.41, 28.16], [-4.25, 3.99, 28.69], [-1.26, 4.66, 28.12], [-2.96, 6.61, 29.74], [-2.93, 1.77, 29.79], [-6.09, 8.58, 29.68], [-6.04, 4.34, 29.73], [-5.58, 6.46, 29.24], [-0.36, 2.24, 29.4], [-1.4, 8.38, 31.12], [-4.42, 8.64, 31.03], [-11.59, 4.29, 7.27], [-7.65, 8.6, 7.21], [-0.32, 2.23, 8.29], [-6.35, 6.51, 8.25], [-9.72, 4.32, 8.07], [-9.3, 8.65, 8.38], [-9.33, 2.1, 8.4], [-9.69, 6.59, 8.34], [-11.28, 0.15, 9.24], [-8.23, 8.53, 10.15], [-10.59, 4.19, 10.03], [-7.51, 4.59, 9.78], [-9.26, 6.36, 11.32], [-9.3, 2.2, 11.34], [-0.07, 0.0, 11.32], [-12.35, 4.36, 11.3], [-11.98, 6.44, 11.39], [-6.53, 2.28, 11.28], [-7.65, 4.68, 12.8], [-10.89, 3.98, 12.8], [-7.76, 8.31, 12.9], [-10.77, 0.35, 12.9], [-12.34, 2.17, 14.38], [-6.2, 6.48, 14.38], [-9.27, 4.33, 14.38], [-9.29, 0.0, 14.38], [-8.83, 2.08, 14.38], [-9.71, 6.58, 14.38], [-10.77, 0.35, 15.87], [-7.76, 8.31, 15.87], [-10.89, 3.98, 15.96], [-7.65, 4.68, 15.96], [-9.21, 6.5, 17.45], [-9.32, 2.16, 17.45], [0.0, 0.0, 17.45], [0.03, 4.33, 17.45], [-11.9, 6.4, 17.45], [-6.63, 2.25, 17.45], [-7.65, 4.68, 18.94], [-10.89, 3.98, 18.94], [-7.76, 8.31, 19.03], [-10.77, 0.35, 19.03], [-12.34, 2.17, 20.52], [-6.2, 6.48, 20.52], [-9.27, 4.33, 20.52], [-9.29, 0.0, 20.52], [-8.83, 2.08, 20.52], [-9.71, 6.58, 20.52], [-10.77, 0.35, 22.0], [-7.76, 8.31, 22.0], [-10.89, 3.98, 22.1], [-7.65, 4.68, 22.1], [-9.21, 6.5, 23.58], [-9.32, 2.16, 23.58], [0.0, 0.0, 23.58], [0.03, 4.33, 23.58], [-11.9, 6.4, 23.58], [-6.63, 2.25, 23.58], [-7.65, 4.68, 25.07], [-10.89, 3.98, 25.07], [-7.76, 8.31, 25.16], [-10.77, 0.35, 25.16], [0.0, 2.16, 26.72], [-6.16, 6.52, 26.62], [-9.22, 4.31, 26.63], [-9.24, 8.65, 26.58], [-8.8, 2.08, 26.58], [-9.65, 6.57, 26.56], [-10.77, 0.38, 27.98], [-7.83, 8.36, 28.08], [-10.54, 4.06, 28.68], [-7.44, 4.56, 28.15], [-9.25, 6.46, 29.47], [-9.08, 1.96, 29.49], [-12.05, 8.65, 29.84], [-12.33, 4.34, 29.76], [-11.87, 6.54, 29.3], [-6.45, 2.17, 29.39], [-8.2, 6.27, 31.83], [-9.96, 8.61, 30.89], [-5.27, 3.0, 48.79], [-3.19, 5.37, 48.72], [-3.21, 1.15, 48.52], [-5.23, 7.79, 48.47], [-3.21, 1.0, 45.7], [-5.26, 3.35, 45.58], [-5.23, 7.63, 45.59], [-3.17, 5.68, 45.42], [-5.23, 7.55, 42.66], [-3.2, 1.28, 42.49], [-3.17, 5.6, 42.49], [-5.25, 3.66, 42.32], [-3.18, 5.58, 39.62], [-5.23, 7.96, 39.45], [-5.25, 3.63, 39.45], [-3.19, 1.68, 39.28], [-5.28, 3.58, 36.57], [-3.17, 5.91, 36.29], [-3.18, 1.57, 36.36], [-5.21, 8.27, 36.19], [-3.12, 1.63, 33.58], [-5.21, 3.82, 33.34], [-5.04, 8.26, 33.13], [-3.18, 6.11, 33.1], [-1.14, 3.0, 48.79], [-11.45, 5.37, 48.72], [-11.47, 1.15, 48.52], [-1.1, 7.79, 48.47], [-11.47, 1.0, 45.7], [-1.13, 3.35, 45.58], [-1.1, 7.63, 45.59], [-11.43, 5.68, 45.42], [-1.1, 7.55, 42.66], [-11.46, 1.28, 42.49], [-11.44, 5.6, 42.49], [-1.11, 3.66, 42.32], [-11.44, 5.58, 39.62], [-1.1, 7.96, 39.45], [-1.12, 3.63, 39.45], [-11.45, 1.68, 39.28], [-1.12, 3.58, 36.6], [-11.41, 5.93, 36.33], [-11.45, 1.55, 36.31], [-1.1, 8.26, 36.34], [-11.48, 1.54, 33.52], [-1.05, 3.89, 33.39], [-1.1, 8.09, 33.27], [-11.43, 6.18, 33.21], [-9.4, 3.0, 48.79], [-7.32, 5.37, 48.72], [-7.34, 1.15, 48.52], [-9.36, 7.79, 48.47], [-7.34, 1.0, 45.7], [-9.39, 3.35, 45.58], [-9.36, 7.63, 45.59], [-7.3, 5.68, 45.42], [-9.36, 7.55, 42.66], [-7.33, 1.28, 42.49], [-7.3, 5.6, 42.49], [-9.38, 3.66, 42.32], [-7.31, 5.58, 39.62], [-9.36, 7.96, 39.45], [-9.38, 3.63, 39.45], [-7.32, 1.68, 39.28], [-9.37, 3.57, 36.57], [-7.33, 5.94, 36.36], [-7.34, 1.55, 36.23], [-9.33, 8.28, 36.24], [-7.33, 1.51, 33.3], [-9.38, 3.92, 33.35], [-9.42, 8.13, 33.01], [-7.2, 6.18, 33.14]], "relaxed_positions_A": [[-5.4, 4.29, 7.27], [-1.45, 8.6, 7.21], [-6.52, 2.23, 8.29], [-0.15, 6.51, 8.25], [-3.52, 4.32, 8.07], [-3.1, 8.65, 8.38], [-3.14, 2.1, 8.4], [-3.49, 6.59, 8.34], [-5.08, 0.15, 9.24], [-2.04, 8.53, 10.15], [-4.39, 4.19, 10.03], [-1.32, 4.59, 9.78], [-3.06, 6.36, 11.32], [-3.11, 2.2, 11.34], [-6.26, 0.0, 11.32], [-6.15, 4.36, 11.3], [-5.78, 6.44, 11.39], [-0.34, 2.28, 11.28], [-1.45, 4.68, 12.8], [-4.69, 3.98, 12.8], [-1.57, 8.31, 12.9], [-4.58, 0.35, 12.9], [-6.14, 2.17, 14.38], [-0.0, 6.48, 14.38], [-3.07, 4.33, 14.38], [-3.1, 0.0, 14.38], [-2.63, 2.08, 14.38], [-3.51, 6.58, 14.38], [-4.58, 0.35, 15.87], [-1.57, 8.31, 15.87], [-4.69, 3.98, 15.96], [-1.45, 4.68, 15.96], [-3.02, 6.5, 17.45], [-3.13, 2.16, 17.45], [-6.2, 0.0, 17.45], [-6.17, 4.33, 17.45], [-5.71, 6.4, 17.45], [-0.44, 2.25, 17.45], [-1.45, 4.68, 18.94], [-4.69, 3.98, 18.94], [-1.57, 8.31, 19.03], [-4.58, 0.35, 19.03], [-6.14, 2.17, 20.52], [-0.0, 6.48, 20.52], [-3.07, 4.33, 20.52], [-3.1, 0.0, 20.52], [-2.63, 2.08, 20.52], [-3.51, 6.58, 20.52], [-4.58, 0.35, 22.0], [-1.57, 8.31, 22.0], [-4.69, 3.98, 22.1], [-1.45, 4.68, 22.1], [-3.02, 6.5, 23.58], [-3.13, 2.16, 23.58], [-6.2, 0.0, 23.58], [-6.17, 4.33, 23.58], [-5.71, 6.4, 23.58], [-0.44, 2.25, 23.58], [-1.45, 4.68, 25.07], [-4.69, 3.98, 25.07], [-1.57, 8.31, 25.16], [-4.58, 0.35, 25.16], [-6.12, 2.17, 26.69], [-0.01, 6.55, 26.6], [-3.0, 4.31, 26.76], [-3.04, 8.67, 26.65], [-2.7, 2.08, 26.59], [-3.36, 6.59, 26.69], [-4.65, 0.31, 28.11], [-1.55, 8.5, 28.16], [-4.18, 4.03, 28.77], [-1.12, 4.44, 28.05], [-3.0, 6.66, 29.73], [-2.93, 1.8, 29.86], [-6.09, 8.59, 29.73], [-6.04, 4.35, 29.71], [-5.6, 6.49, 29.21], [-0.14, 2.06, 29.51], [-1.26, 8.45, 30.98], [-4.37, 8.63, 30.96], [-11.59, 4.29, 7.27], [-7.65, 8.6, 7.21], [-0.32, 2.23, 8.29], [-6.35, 6.51, 8.25], [-9.72, 4.32, 8.07], [-9.3, 8.65, 8.38], [-9.33, 2.1, 8.4], [-9.69, 6.59, 8.34], [-11.28, 0.15, 9.24], [-8.23, 8.53, 10.15], [-10.59, 4.19, 10.03], [-7.51, 4.59, 9.78], [-9.26, 6.36, 11.32], [-9.3, 2.2, 11.34], [-0.07, 0.0, 11.32], [-12.35, 4.36, 11.3], [-11.98, 6.44, 11.39], [-6.53, 2.28, 11.28], [-7.65, 4.68, 12.8], [-10.89, 3.98, 12.8], [-7.76, 8.31, 12.9], [-10.77, 0.35, 12.9], [-12.34, 2.17, 14.38], [-6.2, 6.48, 14.38], [-9.27, 4.33, 14.38], [-9.29, 0.0, 14.38], [-8.83, 2.08, 14.38], [-9.71, 6.58, 14.38], [-10.77, 0.35, 15.87], [-7.76, 8.31, 15.87], [-10.89, 3.98, 15.96], [-7.65, 4.68, 15.96], [-9.21, 6.5, 17.45], [-9.32, 2.16, 17.45], [0.0, 0.0, 17.45], [0.03, 4.33, 17.45], [-11.9, 6.4, 17.45], [-6.63, 2.25, 17.45], [-7.65, 4.68, 18.94], [-10.89, 3.98, 18.94], [-7.76, 8.31, 19.03], [-10.77, 0.35, 19.03], [-12.34, 2.17, 20.52], [-6.2, 6.48, 20.52], [-9.27, 4.33, 20.52], [-9.29, 0.0, 20.52], [-8.83, 2.08, 20.52], [-9.71, 6.58, 20.52], [-10.77, 0.35, 22.0], [-7.76, 8.31, 22.0], [-10.89, 3.98, 22.1], [-7.65, 4.68, 22.1], [-9.21, 6.5, 23.58], [-9.32, 2.16, 23.58], [0.0, 0.0, 23.58], [0.03, 4.33, 23.58], [-11.9, 6.4, 23.58], [-6.63, 2.25, 23.58], [-7.65, 4.68, 25.07], [-10.89, 3.98, 25.07], [-7.76, 8.31, 25.16], [-10.77, 0.35, 25.16], [0.0, 2.17, 26.67], [-6.12, 6.55, 26.63], [-9.18, 4.33, 26.62], [-9.26, 8.63, 26.58], [-8.88, 2.07, 26.64], [-9.68, 6.56, 26.56], [-10.93, 0.3, 27.97], [-7.9, 8.39, 28.11], [-10.49, 4.13, 28.84], [-7.41, 4.57, 28.09], [-9.25, 6.48, 29.48], [-9.08, 1.98, 29.51], [-12.09, 8.65, 29.71], [-12.31, 4.36, 29.78], [-11.99, 6.59, 29.27], [-6.43, 2.19, 29.33], [-8.07, 6.62, 31.69], [-10.25, 8.64, 30.73], [-5.25, 2.86, 48.58], [-3.17, 5.24, 48.51], [-3.19, 1.02, 48.31], [-5.21, 7.65, 48.26], [-3.19, 0.86, 45.49], [-5.24, 3.21, 45.37], [-5.21, 7.5, 45.38], [-3.15, 5.54, 45.22], [-5.22, 7.41, 42.45], [-3.18, 1.14, 42.28], [-3.16, 5.47, 42.28], [-5.23, 3.52, 42.11], [-3.16, 5.44, 39.41], [-5.21, 7.82, 39.24], [-5.23, 3.49, 39.24], [-3.17, 1.55, 39.07], [-5.26, 3.47, 36.38], [-3.15, 5.85, 36.22], [-3.16, 1.53, 36.24], [-5.18, 8.25, 36.01], [-3.07, 1.61, 33.4], [-5.2, 3.85, 33.31], [-5.0, 8.3, 33.13], [-3.12, 6.18, 32.96], [-1.12, 2.86, 48.58], [-11.43, 5.24, 48.51], [-11.45, 1.02, 48.31], [-1.08, 7.65, 48.26], [-11.45, 0.86, 45.49], [-1.11, 3.21, 45.37], [-1.08, 7.5, 45.38], [-11.41, 5.54, 45.22], [-1.09, 7.41, 42.45], [-11.44, 1.14, 42.28], [-11.42, 5.47, 42.28], [-1.1, 3.52, 42.11], [-11.42, 5.44, 39.41], [-1.08, 7.82, 39.24], [-1.1, 3.49, 39.24], [-11.43, 1.55, 39.07], [-1.09, 3.48, 36.43], [-11.39, 5.87, 36.22], [-11.42, 1.51, 36.21], [-1.07, 8.23, 36.12], [-11.46, 1.53, 33.39], [-1.03, 3.9, 33.38], [-1.02, 8.13, 33.24], [-11.4, 6.19, 32.98], [-9.38, 2.86, 48.58], [-7.3, 5.24, 48.51], [-7.32, 1.02, 48.31], [-9.34, 7.65, 48.26], [-7.32, 0.86, 45.49], [-9.37, 3.21, 45.37], [-9.34, 7.5, 45.38], [-7.28, 5.54, 45.22], [-9.35, 7.41, 42.45], [-7.31, 1.14, 42.28], [-7.29, 5.47, 42.28], [-9.36, 3.52, 42.11], [-7.29, 5.44, 39.41], [-9.34, 7.82, 39.24], [-9.36, 3.49, 39.24], [-7.3, 1.55, 39.07], [-9.34, 3.47, 36.38], [-7.31, 5.89, 36.28], [-7.32, 1.5, 36.16], [-9.32, 8.24, 35.97], [-7.32, 1.47, 33.12], [-9.34, 3.92, 33.31], [-9.43, 8.18, 33.0], [-7.2, 6.29, 33.1]], "largest_force_eV_per_A": 0.075}, "notes_on_the_results": {"warnings": ["BaBiO₃'s bare levels, and so the dipole, are those of its partly filled plane, and may be far from a real surface's. So may the line-up, where the crystals hardly bond.", "The joined cell has rearranged, moving an atom of O in BaBiO₃ by 3.8 Å, and another search could end elsewhere.", "The crystals have begun to react or mix, and the values include that. These atoms have lost at least half of their shortest bonds to their own crystal, and are bonded to the other: 1 O of BaBiO₃ (from Bi to S)."]}, "run_times": ["structure search with the learned potential PET-MAD and D3 (232 atoms): 587 s on 16 vCPUs (AMD EPYC).", "r²SCAN+rVV10 potentials and edges of a bulk crystal in our DFT code, 2 runs (4 to 10 atoms): 6 to 8 s each on 16 vCPUs (Intel Xeon).", "HSE06 band edges of a bulk crystal in our DFT code (10 atoms): 16 s on 16 vCPUs (AMD EPYC).", "HSE06 band edges of a bulk crystal in our DFT code (4 atoms): 13 s on 16 vCPUs (AMD EPYC).", "r²SCAN+rVV10 relaxation of a slab in our DFT code, 5 runs (72 to 232 atoms): 173 to 2,614 s each on 16 vCPUs (Intel Xeon).", "r²SCAN+rVV10 single point of a slab in our DFT code, 2 runs (232 atoms): 356 to 357 s each on 60 vCPUs (Intel Xeon).", "r²SCAN+rVV10 single point of a slab in our DFT code, 3 runs (72 to 160 atoms): 62 to 460 s each on 16 vCPUs (AMD EPYC, Intel Xeon)."]}